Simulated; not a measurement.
{"formula": "Ba4GeAt4", "space_group": "C2/m", "property": "Bader charges", "method": {"name": "r²SCAN+rVV10, with Bader's analysis of the density", "program": "our DFT code", "known_error": "In our tests on over 100 crystals, our DFT code's and VASP's mean charges of an element differed by 0.01 e in the median, and by about 0.3 e at most, in perchlorates, where our DFT code's match a calculation with all the electrons."}, "notes": ["A Bader charge is not an oxidation state: in a salt it's usually smaller, and in an alloy it also counts how the atoms share the space.", "Our own script averages the atoms' charges, and gives any maximum of the density on a bond between two like atoms of a non-metal or metalloid to those atoms.", "The values leave out spin–orbit coupling.", "The remaining notes are on the crystal's structure and ground state.", "Nearly all the compounds of At from which the hull is built are copies of like elements' compounds, so a missing competing phase is likelier than usual.", "Spin–orbit coupling, left out unless a result names it, is strong in At. In our r²SCAN tests it raised four astatides' formation energies by 0.2 eV per At atom, lowered KAtF₄'s by as much, and narrowed the astatides' gaps by up to 0.9 eV."], "caution": "The crystal's structure or ground state is in some doubt; see the notes after the results.", "structure": {"cell": {"a": 16.643, "b": 4.977, "c": 12.039, "beta": 119.37}, "sites": [["Ba", "4i", 0.1786, 0, 0.2789], ["Ba", "4i", 0.4142, 0, 0.0896], ["Ge", "2a", 0, 0, 0], ["At", "4i", 0.1925, 0, 0.7898], ["At", "4i", 0.3984, 0, 0.58]], "relaxed_in": "r²SCAN+rVV10", "starting_structure": "a guess, made by putting other elements into another crystal's structure, with its cell estimated from like compounds, by learned potentials and a fit to DFT's volumes"}, "values": {"mean_charges_e": {"Ba": 1.32, "Ge": -2.16, "At": -0.77}, "mean_basin_volumes_Å3": {"Ba": 31.5, "Ge": 53.8, "At": 62.4}}, "ground_state": {"method": "r²SCAN+rVV10", "program": "our DFT code", "energy_above_hull_meV_per_atom": 9, "magnetic_order": "none"}, "notes_on_the_results": {"notes": ["The remaining notes are on the crystal's structure and ground state.", "At its size, the gap in r²SCAN+rVV10 is typically 20 to 40% too narrow, by our tests, and can be under half the real one."]}, "run_times": {"this_property": ["Our DFT code, r²SCAN+rVV10 single point with Bader charges (9 atoms, 108 k-points): 11 s on 16 vCPUs (AMD EPYC)."]}}